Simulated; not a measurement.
{"material": "amorphous La₅₁Si₃₆Al₁₃ oxynitride with 20% N", "family": "silicate, aluminate and oxynitride glasses", "design": {"Al": 13, "Mg": 0, "Sr": 0, "La": 51, "Y": 0, "Sc": 0, "Ta": 0, "Ti": 0, "nitrogen": 20}, "nominal_atomic_percent": {"La": 20.18, "Si": 14.24, "Al": 5.14, "O": 48.34, "N": 12.09}, "method": "One small cell of this glass, which a learned potential quenched from the melt. r²SCAN in the DFT code relaxed the atoms without spin, in a cell whose volume the potential had set, and HSE06 was run on the result. A gap lies between a cell's highest filled and lowest empty levels at Γ, so tail and defect states count. The formation energy is from the elements' crystals and O₂ and N₂ molecules, with no correction. The quench is many orders of magnitude faster than any real melt's, and the glass has no hydrogen or pores, so a deposited film may be denser or lighter. This composition may crystallise, unmix or lose nitrogen when it is really melted.", "check_against_measurements": "None of these values has been checked against measurements.", "atoms_in_the_cell": {"Al": 4, "La": 16, "N": 10, "O": 39, "Si": 12}, "shows_crystalline_order": false, "formation_energy_ev_per_atom": -2.931, "r2scan_gap_ev": 3.511, "hse06_gap_ev": 4.477, "relaxation": {"converged": true, "steps": 12, "energy_change_ev": -0.211, "largest_force_left_ev_per_angstrom": 0.045}, "structure_from_the_learned_potential": {"cubic_cell_side_angstrom": 10.583, "positions_angstrom": {"Al": [[4.253, 7.34, 4.5], [10.053, 10.397, 3.148], [7.903, 6.769, 8.408], [1.765, 4.844, 1.648]], "La": [[5.433, 1.294, 9.25], [6.885, 8.948, 0.991], [9.456, 3.652, 7.55], [3.308, 9.658, 1.488], [5.155, 4.579, 7.041], [4.441, 2.687, 2.891], [4.924, 7.946, 8.762], [0.866, 7.581, 3.627], [2.36, 9.312, 6.009], [8.637, 3.196, 4.25], [10.278, 8.289, 10.546], [1.642, 2.349, 9.755], [7.399, 6.771, 5.311], [1.911, 4.582, 5.481], [7.25, 4.387, 0.232], [8.755, 10.202, 7.228]], "N": [[5.008, 8.307, 5.831], [2.184, 3.778, 3.216], [0.611, 9.04, 8.114], [0.16, 9.874, 4.85], [9.086, 7.474, 7.186], [5.33, 3.988, 9.318], [2.524, 4.776, 10.381], [4.949, 4.715, 1.402], [0.099, 1.594, 3.526], [9.685, 1.58, 6.204]], "O": [[1.793, 0.107, 10.102], [0.204, 9.223, 2.036], [5.356, 6.812, 3.212], [3.564, 1.963, 7.83], [4.894, 7.459, 0.78], [3.33, 6.042, 8.104], [6.674, 1.894, 3.686], [9.856, 2.32, 9.605], [0.688, 6.437, 8.719], [6.162, 10.026, 7.586], [5.596, 10.286, 2.707], [3.01, 8.476, 3.849], [2.17, 8.272, 10.28], [8.421, 5.214, 9.032], [7.291, 7.958, 9.539], [2.576, 1.191, 2.479], [1.897, 1.267, 5.801], [9.159, 6.781, 3.676], [3.932, 2.957, 5.424], [0.249, 5.913, 1.823], [2.862, 6.295, 2.183], [1.407, 4.115, 7.986], [6.414, 6.482, 7.502], [3.768, 5.838, 5.25], [10.205, 4.429, 5.486], [7.775, 1.508, 8.418], [8.27, 10.376, 2.905], [7.247, 4.515, 5.688], [8.481, 4.588, 2.316], [1.085, 7.161, 6.104], [6.878, 10.229, 5.115], [0.849, 3.053, 1.263], [3.271, 9.566, 8.159], [4.365, 0.39, 5.799], [8.532, 6.966, 1.118], [8.871, 10.362, 10.14], [5.085, 9.994, 10.493], [7.45, 2.003, 0.326], [3.89, 2.478, 0.374]], "Si": [[8.556, 1.373, 9.881], [1.39, 2.36, 2.66], [6.84, 0.282, 3.573], [5.575, 9.83, 6.087], [0.183, 7.479, 7.454], [2.032, 5.416, 8.843], [3.449, 1.684, 6.264], [4.495, 6.296, 1.872], [1.963, 9.411, 9.115], [9.224, 6.02, 2.236], [4.174, 4.087, 10.553], [0.299, 0.991, 5.181]]}}, "structure_relaxed_by_dft": {"cubic_cell_side_angstrom": 10.583, "positions_angstrom": {"Al": [[4.335, 7.373, 4.413], [10.057, 10.375, 3.214], [7.891, 6.833, 8.519], [1.732, 4.784, 1.642]], "La": [[5.403, 1.196, 9.309], [6.628, 8.622, 1.249], [9.437, 3.883, 7.504], [3.129, 9.691, 1.481], [5.231, 4.556, 7.111], [4.41, 2.648, 2.95], [4.94, 7.943, 8.778], [0.859, 7.494, 3.632], [2.364, 9.295, 6.003], [8.756, 3.221, 4.246], [10.093, 8.504, 10.527], [1.534, 2.358, 9.71], [7.505, 6.779, 5.438], [2.003, 4.631, 5.479], [7.255, 4.27, 0.243], [8.819, 10.323, 7.206]], "N": [[5.184, 8.32, 5.693], [2.196, 3.732, 3.212], [0.599, 9.037, 8.109], [0.132, 9.896, 4.924], [9.099, 7.408, 7.242], [5.333, 3.903, 9.361], [2.518, 4.703, 10.363], [4.875, 4.588, 1.463], [0.089, 1.594, 3.559], [9.792, 1.697, 6.259]], "O": [[1.813, 0.119, 10.053], [0.261, 9.257, 2.072], [5.318, 6.959, 2.972], [3.558, 1.873, 7.857], [4.832, 7.179, 0.532], [3.349, 6.006, 8.063], [6.76, 1.944, 3.62], [9.713, 2.615, 9.623], [0.711, 6.403, 8.698], [6.139, 10.02, 7.589], [5.626, 10.287, 2.777], [2.981, 8.446, 3.85], [2.059, 8.278, 10.334], [8.334, 5.254, 9.11], [7.367, 8.082, 9.637], [2.522, 1.144, 2.49], [1.951, 1.247, 5.776], [9.098, 6.918, 3.628], [3.986, 2.959, 5.485], [0.207, 5.824, 1.925], [2.803, 6.27, 2.141], [1.435, 4.102, 7.936], [6.417, 6.538, 7.579], [3.922, 5.838, 5.138], [10.285, 4.565, 5.364], [7.714, 1.629, 8.323], [8.289, 10.339, 2.903], [7.401, 4.509, 5.876], [8.376, 4.658, 2.389], [1.101, 7.166, 6.107], [6.957, 10.378, 5.158], [0.821, 3.018, 1.268], [3.254, 9.472, 8.171], [4.375, 0.361, 5.777], [8.563, 6.971, 1.084], [9.102, 10.557, 9.834], [5.0, 9.846, 0.011], [7.394, 1.877, 0.27], [3.828, 2.377, 0.372]], "Si": [[8.534, 1.503, 9.752], [1.366, 2.334, 2.663], [6.891, 0.333, 3.565], [5.641, 9.856, 6.054], [0.2, 7.465, 7.469], [2.058, 5.386, 8.824], [3.485, 1.657, 6.281], [4.412, 6.199, 1.776], [1.944, 9.372, 9.124], [9.181, 6.044, 2.25], [4.151, 3.974, 10.574], [0.333, 1.015, 5.216]]}}, "run_times": ["a learned potential's quench at 7 K/ps in LAMMPS, 4 melts to a run, 4 runs (397 to 399 atoms): 3,474 to 3,510 s each on 4 vCPUs (AMD EPYC).", "a learned potential's quench of 6 small cells in LAMMPS (81 atoms): 161 s on 4 vCPUs (AMD EPYC).", "r²SCAN relaxation, 6 runs (81 to 83 atoms): 37 to 197 s each on 16 vCPUs (AMD EPYC, Intel Xeon).", "r²SCAN single point, 6 runs (81 to 83 atoms): 6 to 12 s each on 16 vCPUs (AMD EPYC, Intel Xeon).", "HSE06 single point, 6 runs (81 to 83 atoms): 14 to 26 s each on 16 vCPUs (AMD EPYC)."]}